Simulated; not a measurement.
{"property": "nucleation of a metal on a surface: a small cluster, flat against heaped", "metal": "Mo", "atoms": 5, "substrate": "bare RuO₂(110)", "series": ["Mo clusters on bare RuO₂(110), by the number of atoms", "Clusters of 5 atoms on bare RuO₂(110), by the metal", "Clusters of 5 Mo atoms, by the substrate"], "slab": "The slab was cut from the bulk crystal, with 3 trilayers. The lowest is held at the bulk's places. Its cell has 108 atoms. This slab's lowest state is magnetic in r²SCAN+rVV10, and more weakly so in RPBE, which wasn't checked against a measurement.", "method": "Plane-wave PAW DFT, with a dipole correction, a 3×3 k-mesh and 0.15 eV of Gaussian smearing, from which the energies are extrapolated to none. PBEsol (cutoff 510 eV) chose the structures. r²SCAN+rVV10 (570 eV) and RPBE (510 eV) relaxed those again wherever they give a value, with no wider search. All are on r²SCAN+rVV10's lattice. In the DFT code each final energy had a search for lower electronic states with collinear spins, which doesn't try every magnetic order. There is no spin–orbit, zero-point or thermal term, and no vibrations were calculated. The free atom is in each method's lowest state, which needn't be the real atom's.", "search": "The learned potentials PET-MAD-S v1.6.0 and PET-OMat-S v1.0.0 (with D3) and a third one relaxed 610 random, grown and altered starts, some of them as deep as the lone adatom, and any that split or came within 4.3 Å of its periodic image was dropped. PBEsol at 450 eV on a 2×2 k-mesh shifted off Γ began to relax 37 of their low structures, and went on with 13, of which 4 had the full settings. A potential also chose some of the relaxations' steps, but every structure here ends on DFT's own forces (at most 0.06 eV/Å, or 0.08 in the other relaxed methods). In r²SCAN+rVV10 and RPBE the lone adatom is a lower one, at another site or spin than the one that is printed, from a separate search for its diffusion in the same cell. The clusters had no such search, so that is left out of the agreement on the binding's sign.", "definitions": "A cluster is heaped if an atom sits on top of others, or stands over 1.2 Å above one and clearly further from the slab, so an upright one counts. Any other is called flat, and can be tilted, puckered or even three-dimensional. Either may be a saddle. One under which a bond of the slab has parted counts apart, as reacted. Reactions, alloying and defects weren't searched for. But for their difference, the energies are of the lower of flat and heaped, and a positive binding is a gain.", "known_errors": "This method missed our own marks against measurements. In r²SCAN+rVV10, dimers' binding on metals had a median error of 47% (0.09 eV; always guessing the measured median gives 34%), too strong in 6 of 14, with the right sign in 10 of 11 changes over 0.1 eV. Lone atoms' binding, nearly all on metals, had a median error of 26% (0.53 eV; always guessing the measured median gives 15%), too strong in 21 of 26, with the right sign in 48 of 62 changes over 0.1 eV. Whether the flat cluster of six is the lower gave the observed wetting in 50 of 59 pairs, and wrongly said 'wets' in 9 and 'does not wet' in 0, while guessing that metals alone are wetted gets 50. No nitride, silica or passivated face was among these. A search of twice the effort from another seed, on 25 random pairs of this sort, ended over 0.1 eV lower for 8 of 129 structures and as much higher for 1 (by at most 1.2 eV, or 11% of that one's binding against free atoms). It found 6 forms that the first hadn't, and missed 3. With a denser mesh (and a metal one layer thicker) or a wider sheet, the binding per atom of 12 clusters of four against free atoms moved by at most 0.09 eV (2%). Heaped less flat moved by at most 0.11 eV (10% of its mean size), but for one case whose new search missed the lowest heap, by 2.0 eV.", "doubts": ["Some of these results are doubtful; see the notes after them."], "energies_eV": {"heaped less flat, for the whole cluster (positive if flat is lower)": {"PBEsol": -0.62, "r²SCAN+rVV10": -0.48}, "binding per atom, against lone adatoms": {"PBEsol": 0.94, "r²SCAN+rVV10": 0.76}, "binding of the last atom, against a lone adatom": {"PBEsol": 1.53, "r²SCAN+rVV10": 1.46}, "energy per atom over the bulk metal": {"PBEsol": 0.76, "r²SCAN+rVV10": 0.69}, "binding per atom, against free atoms": {"PBEsol": 6.36, "r²SCAN+rVV10": 5.3}}, "agreement_on_the_sign": {"heaped less flat, for the whole cluster (positive if flat is lower)": "all 2 methods agree"}, "changes_of_form": ["In RPBE the flat cluster didn't converge.", "In RPBE the heaped cluster reacted with the surface."], "reacted_over_the_lowest_intact_in_PBEsol_eV": -4.72, "structures_in_PBEsol": {"surface_cell_ang": [[11.25, 0.0], [-4.16, 10.45]], "flat": {"shape": "planar", "raised_atoms": 0, "distances_between_neighbours_ang": [2.29, 2.63, 2.64, 3.0, 3.0, 3.38], "each_atom's_nearest_in_the_slab_ang": ["O 1.95", "O 1.86, O 1.91, O 1.94", "O 1.95", "O 1.94, O 2.04, O 2.05", "O 1.86, O 1.91, O 1.95"], "heights_over_the_clean_slab's_highest_atom_but_H_ang": [1.12, 0.42, 1.12, 0.56, 0.41], "largest_move_of_a_slab_atom_but_H_ang": 0.8, "bader_charge_e": 5.27, "atoms'_Hirshfeld_moments_muB": [0.0, 0.0, 0.0, 0.0, 0.0], "moment_of_the_cell_muB": 4.2, "work_function_eV": 4.02, "binding_within_the_cluster_lifted_off_and_frozen_eV": 9.66, "binding_of_that_frozen_cluster_to_the_slab_eV": 21.52, "distance_to_its_periodic_image_ang": 6.3, "atoms_from_its_middle_ang": ["Mo -0.07 1.95 0.39", "Mo -3.12 0.66 -0.31", "Mo 1.82 0.67 0.39", "Mo -0.41 -0.61 -0.16", "Mo 1.77 -2.67 -0.31"], "nearest_slab_atoms_ang": ["O 2.52 -4.37 -0.36", "O -4.98 0.72 -0.36", "O 2.15 -2.43 -2.17", "O -3.05 1.10 -2.17", "O -0.45 -0.67 -2.10", "O -2.38 -1.13 -0.10", "O -0.16 -2.64 -0.10", "O 0.59 3.54 -0.52", "O 3.07 1.86 -0.52", "Ru 0.89 -4.08 -2.07", "Ru -4.12 -0.68 -2.06", "Ru -1.06 1.27 -1.93", "Ru 1.57 -0.51 -1.93", "Ru -1.59 -2.34 -1.79", "O 0.92 1.36 -2.14", "Ru 4.16 -2.29 -1.97", "Ru -3.67 3.02 -1.97", "O -1.72 3.18 -1.79", "O 3.59 -0.43 -1.79", "Ru 1.99 2.93 -1.87"]}, "heaped": {"shape": "three-dimensional", "raised_atoms": 1, "distances_between_neighbours_ang": [2.6, 2.6, 2.61, 2.61, 2.93, 2.94, 3.19, 3.2], "each_atom's_nearest_in_the_slab_ang": ["O 1.89, O 1.93, O 2.08", "O 1.89, O 1.93, O 2.08", "O 1.90, O 1.93, O 2.08", "O 1.90, O 1.93, O 2.08", "Ru 3.17, O 3.23, O 3.24"], "heights_over_the_clean_slab's_highest_atom_but_H_ang": [0.47, 0.47, 0.47, 0.47, 1.91], "largest_move_of_a_slab_atom_but_H_ang": 0.58, "bader_charge_e": 5.11, "atoms'_Hirshfeld_moments_muB": [0.0, 0.0, 0.0, 0.0, 0.0], "moment_of_the_cell_muB": 4.2, "work_function_eV": 3.99, "binding_within_the_cluster_lifted_off_and_frozen_eV": 10.91, "binding_of_that_frozen_cluster_to_the_slab_eV": 20.89, "distance_to_its_periodic_image_ang": 7.0, "atoms_from_its_middle_ang": ["Mo 2.15 0.32 -0.29", "Mo -0.50 2.12 -0.29", "Mo -2.15 -0.32 -0.29", "Mo 0.50 -2.11 -0.29", "Mo 0.00 0.00 1.15"], "nearest_slab_atoms_ang": ["O -0.95 3.95 -0.37", "O 4.02 0.59 -0.38", "O -4.02 -0.59 -0.39", "O 0.94 -3.96 -0.39", "O 1.98 0.15 -2.21", "O -0.59 1.90 -2.20", "O -1.99 -0.16 -2.21", "O 0.59 -1.90 -2.21", "O 1.56 2.30 -0.50", "O -1.56 -2.30 -0.51", "Ru 0.54 3.57 -2.01", "Ru 3.11 1.83 -2.01", "Ru -3.12 -1.83 -2.01", "Ru -0.55 -3.57 -2.01", "Ru 2.60 -1.76 -1.92", "Ru -2.60 1.76 -1.92", "Ru 0.00 0.00 -2.02"]}, "reacted": {"shape": "planar", "distances_between_neighbours_ang": [2.52, 2.82, 2.84, 2.87, 2.92], "each_atom's_nearest_in_the_slab_ang": ["O 1.86, O 2.01", "O 1.89, O 1.91, O 1.96", "O 1.97, O 1.99, O 2.00", "O 1.86, O 1.92, O 1.96", "O 1.91, O 1.92, O 1.95"], "heights_over_the_clean_slab's_highest_atom_but_H_ang": [0.54, 0.61, 0.67, 0.49, 0.52], "slab_bonds_parted": {"O–Ru": 6}, "largest_move_of_a_slab_atom_but_H_ang": 2.57, "bader_charge_e": 6.67, "atoms'_Hirshfeld_moments_muB": [0.0, 0.0, 0.0, 0.0, 0.0], "moment_of_the_cell_muB": 4.1, "work_function_eV": 4.79, "distance_to_its_periodic_image_ang": 5.1, "atoms_from_its_middle_ang": ["Mo -3.36 0.44 -0.03", "Mo 0.38 1.94 0.04", "Mo -1.02 -0.52 0.10", "Mo 1.25 -2.18 -0.07", "Mo 2.75 0.32 -0.04"], "nearest_slab_atoms_ang": ["O -2.42 -0.16 1.47", "O 0.19 -1.50 1.30", "O -0.11 3.75 -0.20", "O 1.62 1.15 1.25", "O 1.55 -4.06 -0.35", "O 4.63 0.60 -0.34", "O 2.70 0.08 -1.98", "O 1.30 -1.96 -2.02", "O 0.06 1.80 -1.89", "O -1.25 -0.23 -1.87", "O -4.00 1.60 -1.54", "Ru -5.00 -0.18 -1.69", "Ru -1.92 1.65 -1.66", "Ru 0.06 -3.53 -1.80", "Ru 3.68 1.83 -1.79", "Ru 1.25 3.43 -1.78", "Ru -2.46 -1.78 -1.67", "Ru 0.72 -0.09 -1.86", "Ru 3.29 -1.85 -1.78", "O -3.75 -0.92 -2.94", "O 3.84 -3.73 -1.63"]}}, "lone_adatom": {"binding_against_the_free_atom_eV": {"PBEsol": 5.42, "r²SCAN+rVV10": 4.54, "RPBE": 4.49}, "in_PBEsol": {"each_atom's_nearest_in_the_slab_ang": ["O 1.91, O 1.92, O 1.92"], "heights_over_the_clean_slab's_highest_atom_but_H_ang": [0.0], "largest_move_of_a_slab_atom_but_H_ang": 0.43, "bader_charge_e": 1.55, "atoms'_Hirshfeld_moments_muB": [0.5], "moment_of_the_cell_muB": 1.9, "work_function_eV": 5.1}}, "free_atom's_unpaired_electrons": {"PBEsol": 6.0, "r²SCAN+rVV10": 6.0, "RPBE": 6.0}, "bulk_metal_cohesive_energy_eV": {"PBEsol": 7.12, "r²SCAN+rVV10": 5.99, "RPBE": 5.65}, "clean_slab_in_PBEsol": {"work_function_eV": 5.39}, "other_runs": "Those of the lone adatom, the clean slab and the other references are in this pair's record of two atoms, and each smaller cluster's in its own.", "notes_on_the_results": {"doubts": ["Under the lone adatom, the slab's own moment changed by -5 μB in PBEsol.", "With 2 Mo, a flat structure that was about 2.1 eV lower on the rough settings didn't keep that form as it was relaxed further. So the flat one that is left lies high, and the energies that would rest on it are left out.", "With 5 Mo a learned potential gave a lower structure that came too near its periodic image, such as an endless chain, so a larger cell may hold a lower and longer shape.", "With 1, 2, 3, 4 and 5 Mo a reacted structure lies lower in PBEsol, so the intact ones that the energies use are only metastable.", "The clean slab is magnetic in PBEsol, r²SCAN+rVV10 and RPBE, which may be an artefact, and the energies there include whatever of that magnetism the metal quenches."]}, "run_times": ["relaxations with a learned potential, and not DFT, 5 runs (113 atoms): 2 to 59 s each on one shared H100.", "search for a cluster's structures on the learned potential PET-MAD-S v1.6.0 (113 atoms): 2,345 s on 8 vCPUs (AMD EPYC).", "search for a cluster's structures on the learned potential PET-OMat-S v1.0.0 (113 atoms): 903 s on 8 vCPUs (AMD EPYC).", "PBEsol points of a first look at a cluster, in the DFT code, 11 runs (113 atoms): 113 to 409 s each on 16 vCPUs (AMD EPYC, Intel Xeon).", "PBEsol points of a first look at a cluster (first steps chosen on PET-OMat-S v1.0.0, corrected to them), in the DFT code, 11 runs (113 atoms): 174 to 875 s each on 16 vCPUs (AMD EPYC, Intel Xeon).", "PBEsol points of a first look at a cluster (first steps chosen on PET-MAD-S v1.6.0, corrected to them), in the DFT code, 5 runs (113 atoms): 136 to 252 s each on 16 vCPUs (AMD EPYC).", "PBEsol points that relax a cluster, in the DFT code, 3 runs (113 atoms): 337 to 856 s each on 16 vCPUs (AMD EPYC, Intel Xeon).", "PBEsol points that relax a cluster (first steps chosen on PET-MAD-S v1.6.0, corrected to them), in the DFT code (113 atoms): 162 s on 16 vCPUs (AMD EPYC).", "PBEsol points that relax a cluster (first steps chosen on PET-OMat-S v1.0.0, corrected to them), in the DFT code, 4 runs (113 atoms): 341 to 1,081 s each on 16 vCPUs (AMD EPYC, Intel Xeon).", "PBEsol points that relax a cluster, with the search for lower states, in the DFT code, 2 runs (113 atoms): 530 to 1,432 s each on 32 vCPUs (AMD EPYC, Intel Xeon).", "PBEsol points that relax a cluster, with the search for lower states (first steps chosen on PET-OMat-S v1.0.0, corrected to them), in the DFT code (113 atoms): 778 s on 32 vCPUs (AMD EPYC).", "PBEsol points that relax a cluster, with the search for lower states (first steps chosen on PET-MAD-S v1.6.0, corrected to them), in the DFT code (113 atoms): 379 s on 32 vCPUs (AMD EPYC).", "search for a cluster's structures at the lone adatom's depth, on the learned potential PET-MAD-S v1.6.0 (113 atoms): 452 s on 16 vCPUs (AMD EPYC).", "search for a cluster's structures at the lone adatom's depth, on the learned potential PET-OMat-S v1.0.0 (113 atoms): 301 s on 16 vCPUs (AMD EPYC).", "PBEsol points of a first look at a cluster (first steps chosen on PET-MAD-S v1.6.0, corrected to them), in the DFT code, 5 runs (113 atoms): 26 to 60 s each on one H100.", "PBEsol points of a first look at a cluster (first steps chosen on PET-OMat-S v1.0.0, corrected to them), in the DFT code, 5 runs (113 atoms): 25 to 32 s each on one H100.", "PBEsol points that relax a cluster (first steps chosen on PET-OMat-S v1.0.0, corrected to them), in the DFT code, 2 runs (113 atoms): 36 to 83 s each on one H100.", "PBEsol points that relax a cluster (first steps chosen on PET-MAD-S v1.6.0, corrected to them), in the DFT code, 2 runs (113 atoms): 29 to 55 s each on one H100.", "r²SCAN+rVV10 points that relax a cluster, with the search for lower states, in the DFT code, 2 runs (113 atoms): 1,041 to 2,966 s each on 32 vCPUs (AMD EPYC).", "RPBE points that relax a cluster, with the search for lower states, in the DFT code, 5 runs (113 atoms): 626 to 1,891 s each on 32 vCPUs (AMD EPYC).", "PBEsol single points of a cluster lifted off its slab, with the search for lower states, in the DFT code, 2 runs (5 atoms): 160 to 190 s each on 8 vCPUs (Intel Xeon)."]}